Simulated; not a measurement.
{"formula": "Y3NS3", "space_group": "P2_1/c", "property": "orbital make-up of the electronic states", "method": {"name": "r²SCAN, with Löwdin's projections of the states", "program": "our DFT code", "known_error": "In our tests on 61 crystals, our DFT code and VASP agreed within 0.05 eV on a centre and 1 point on a share nine times in ten, but another choice of orbitals often changes a share by 10 to 60% of itself, and typically moves a centre by 0.1 eV, or by 0.3 for an early metal's d and 0.7 for a metal's p."}, "notes": ["Our DFT code projects the states on free atoms' orbitals, made orthogonal by Löwdin's method, and our own script averages over energy, so counts and shares are approximate.", "A shell's centre is the mean energy of the middle 80% of its filled states, over all its element's atoms, and its marks are the means around their 10% and 90% points. Its count includes its share of the bonds, so a formally empty shell has one too.", "What a shell has below the lowest energy that is counted, as in the 2s bands of N, O and F, is left out, so its count can be short.", "Energies are from the valence-band top, and states are counted down to −12 eV. A shell may have gaps between its marks, so its centre is a mean and needn't be a level. Weight in a distant band can pull a mark far out, and the centre too.", "The shares of the highest filled and the lowest empty state are means over any states that are degenerate with them. Those within 0.3 eV can differ, since a flatter band nearby can outweigh that state.", "The rest of the states lies in shells that aren't named, such as most elements' outer s, or in no orbital, as between the atoms. Most metals' empty p shells aren't projected on, so their neighbours' counts and shares take in part of that weight.", "The d shell of Y is wide enough to take in part of the neighbours' states, so its weight in the filled states can be too high.", "The remaining notes are on the crystal's structure and ground state.", "The gap in r²SCAN is typically 20 to 30% too narrow, by our tests."], "caution": "The crystal's structure or ground state is in some doubt; see the notes after the results.", "values": {"filled_shells": {"Y 4d": {"electrons_per_atom": 1.7, "centre_eV": -2.72, "lower_mark_eV": -10.4, "upper_mark_eV": -0.8}, "N 2p": {"electrons_per_atom": 4.1, "centre_eV": -1.23, "lower_mark_eV": -2.6, "upper_mark_eV": -0.3}, "S 3p": {"electrons_per_atom": 4.8, "centre_eV": -1.79, "lower_mark_eV": -3.1, "upper_mark_eV": -0.5}}, "shares_within_0.3_eV_of_the_valence_band_top_percent": {"S 3p": 56, "N 2p": 32, "Y 4d": 8, "the rest": 3}, "shares_within_0.3_eV_of_the_conduction_band_bottom_percent": {"Y 4d": 85, "S 3p": 6, "N 2p": 2, "the rest": 7}, "shares_of_the_highest_filled_state_percent": {"S 3p": 66, "N 2p": 25, "Y 4d": 7, "the rest": 2}, "shares_of_the_lowest_empty_state_percent": {"Y 4d": 88, "S 3p": 5, "N 2p": 1, "the rest": 7}}, "structure": {"cell": {"a": 7.379, "b": 11.22, "c": 7.841, "beta": 106.14}, "sites": [["Y", "4e", 0.1247, 0.0404, 0.3558], ["Y", "4e", 0.2673, 0.7205, 0.1403], ["Y", "4e", 0.3295, 0.0971, 0.8164], ["N", "4e", 0.1773, 0.5354, 0.128], ["S", "4e", 0.0022, 0.7267, 0.8048], ["S", "4e", 0.296, 0.5278, 0.5964], ["S", "4e", 0.4536, 0.1996, 0.5359]], "relaxed_in": "r²SCAN", "starting_structure": "a guess, made by putting other elements into another crystal's structure, and relaxing or resizing it with learned potentials"}, "ground_state": {"method": "r²SCAN", "program": "our DFT code", "energy_above_hull_meV_per_atom": 42, "magnetic_order": "none"}, "notes_on_the_results": {"notes": ["The remaining notes are on the crystal's structure and ground state.", "Another structure of this formula, one built by analogy with a form of Dy₃NS₃, in space group Pnma, lies 34 meV per atom below the crystal."]}, "run_times": {"this_property": ["Our DFT code, r²SCAN single point with density of states (28 atoms, 48 k-points, 320-point k-mesh for the density of states): 71 s on 16 vCPUs (AMD EPYC)."]}}